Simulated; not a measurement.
{"material": "Cm AlGa₃N₄(010) [wurtzite (11-20)] on I4/mcm TlSe(110)", "family": "junctions of semiconductors and insulators", "design": {"substrate": "TlSe", "film": "AlGa3N4", "fit": 1}, "method": "One abrupt interface between two stoichiometric slabs in vacuum, at 0 K, with the film strained to the substrate. Indices are on the axes of each space group's standard setting. Each crystal was relaxed beforehand in r²SCAN+rVV10 in VASP. The learned potential PET-MAD ranked its faces and endings, and with D3 chose the arrangement, and but for magnetic metals and some other magnets set the film's thinning and inner displacements and each slab's far face, which DFT holds as they are. r²SCAN+rVV10 in our DFT code (PAW, 480 eV, dipole correction) relaxed up to 6 Å on each side of the interface, and the same atoms of each slab alone, for up to three pairs of endings. The values are those of the pair with the highest work of separation less the cost of its two cuts, which is the potential's less what the bare slabs gain in DFT. Band edges are those of the unstrained bulk crystals in HSE06, plus any spin–orbit shift from r²SCAN in VASP, lined up by the atoms' potentials in each slab's middle, and followed to the interface along any field there.", "check_against_measurements": {"summary": "The valence offsets were compared with published measurements on 103 pairs, whatever face was measured, and the conduction offsets on 40, many of them derived from measured gaps. They were 0.91 and 0.93 eV off (root mean square). Half of the valence offsets were within 0.38 eV, but 19 missed by over 1 eV, and the worst by 3.9 eV. Sorted afterwards, those with a face that is said to be made neutral by a partly filled plane, or with a warning of a field, did no better than predicting no change, and those with a gap of over 6 eV were about 1.2 eV off. The work and the dipole are unchecked. About a fifth of the library was added after this comparison: most of its magnets, ordered alloys and semimetals, every crystal of over 24 atoms, and those with Pr, Nd or a noble gas.", "properties": {"valence offset": {"bar": "missed, with a mean error in a change of 0.92 eV, against a bar of 0.35 and 1.76 for predicting no change", "least_change_taken_as_resolved": "0.95 eV"}, "conduction offset": {"bar": "missed, with a mean error in a change of 0.70 eV, against a bar of 0.35 and 1.42 for predicting no change", "least_change_taken_as_resolved": "0.95 eV"}}}, "known_limit": "Our DFT code often warns that a k-mesh, which is shifted off Γ, lacks the crystal's symmetry. For 107 bulk crystals with that warning, the HSE06 gaps were within 0.1 eV of VASP's. Its effect on the slabs is untested.", "warnings": ["Spin–orbit coupling may close or invert TlSe's gap, which these edges don't allow for, so they may be out by a few tenths of an eV.", "AlGa₃N₄ is a small ordered cell, which stands for a crystal whose mixed atoms are usually disordered. Its gap and band edges may differ from a random one's by a few tenths of an eV.", "Nothing tests how far the two crystals would react in time, or whether this interface could be grown. Other faces, endings or oxygen contents can give very different values."], "caution": "Some of these results are doubtful; see the notes after them.", "substrate": {"formula": "TlSe", "space_group": "I4/mcm", "lattice_lengths_A": [8.043, 8.043, 7.039], "face": "(110)", "cells_in_the_ending": 1, "outer_planes_before_relaxing": "Tl, Se at 0.8 Å, Tl₂Se₂ at 2.8 Å (the cut goes through a plane of Tl₂, and leaves it partly filled, with Tl)", "on_the_relaxed_bare_face": "each element's outermost atom lies at a depth of 0.0 Å for Tl and 0.5 Å for Se", "hse06_gap_eV": 0.52, "r2scan_rvv10_gap_without_spin_orbit_coupling_eV": 0.17, "spin_orbit_coupling_included": true, "bare_ionisation_energy_eV": 4.45, "bare_electron_affinity_eV": 3.92}, "film": {"formula": "AlGa3N4", "space_group": "Cm", "lattice_lengths_A": [11.642, 3.161, 5.475], "face": "(010)", "cells_in_the_ending": 1, "outer_planes_before_relaxing": "AlGa₃N₄, AlGa₃N₄ at 1.6 Å", "on_the_relaxed_bare_face": "each element's outermost atom lies at a depth of 0.0 Å for N, 0.2 Å for Ga and 0.3 Å for Al", "note": "The lattice lengths are the unstrained crystal's, and the bare levels the strained film's.", "hse06_gap_eV": 3.73, "r2scan_rvv10_gap_without_spin_orbit_coupling_eV": 2.87, "spin_orbit_coupling_included": true, "bare_ionisation_energy_eV": 6.79, "bare_electron_affinity_eV": 3.06}, "fit": "2 cells of AlGa₃N₄(010) on 3 of TlSe(110), with [001] along [1-10], in 120.1 Å² and 288 atoms; the film is strained by +3.9% and +2.8% in the plane and −1.7% along its normal", "values": {"valence_offset_eV": -1.69, "conduction_offset_eV": 1.52, "work_of_separation_J_per_m2": 0.41, "shortest_distance_across_A": 2.59, "interface_dipole_eV": 0.66, "alignment": "straddling (type I), with the lower conduction edge in TlSe and the higher valence edge in TlSe"}, "standard_errors": {}, "definitions": {"valence_offset_eV": "The film's valence edge less the substrate's.", "conduction_offset_eV": "The film's conduction edge less the substrate's.", "work_of_separation_J_per_m2": "The energy to part the interface into two relaxed slabs, with the film still strained.", "shortest_distance_across_A": "The shortest distance between an atom of the substrate and one of the film.", "interface_dipole_eV": "How far joining raises the film's levels against the substrate's, from where a common vacuum level puts them."}, "search": ["the learned potential PET-MAD, with D3's dispersion, relaxed 32 placings, and has a work of separation of 0.39 J/m² for this one", "TlSe ends, before relaxing and in one cell of its face, in Tl, Se at 0.8 Å, Tl₂Se₂ at 2.8 Å (the cut goes through a plane of Tl₂, and leaves it partly filled, with Tl)", "AlGa₃N₄ ends, before relaxing and in one cell of its face, in AlGa₃N₄, AlGa₃N₄ at 1.6 Å", "AlGa₃N₄'s indices are on its ordered cell's axes, and its (010) is the (11-20) face of its parent wurtzite"], "other_endings": [], "bonding": "shortest distance across 2.59 Å (Al–Se, the film's atom first); contacts within 1.17 times their covalent radii and 0.7 Å of both atoms' shortest: Al–Se 0.8 per nm² at 2.59 Å, Ga–Tl 1.7 per nm² at 2.77–2.86 Å", "structure": {"cell_A": [[-9.672, 5.985, 0.0], [-0.721, -11.971, 0.0], [0.0, 0.0, 56.0]], "symbols": "Tl Se Tl Tl Se Se Se Tl Tl Se Tl Tl Se Se Se Tl Tl Se Tl Tl Se Se Se Tl Tl Se Tl Tl Se Se Se Tl Tl Se Tl Tl Se Se Se Tl Tl Se Tl Tl Se Se Se Tl Tl Se Tl Tl Se Se Se Tl Tl Se Tl Tl Se Se Se Tl Tl Se Tl Tl Se Se Se Tl Tl Se Tl Tl Se Se Se Tl Tl Se Tl Tl Se Se Se Tl Tl Se Tl Tl Se Se Se Tl Ga Ga Ga Al N N N N Ga Ga Ga Al N N N N Ga Ga Ga Al N N N N Ga Ga Ga Al N N N N Ga Ga Ga Al N N N N Ga Ga Ga Al N N N N Ga Ga Ga Al N N N N Ga Ga Ga Al N N N N Ga Ga Ga Al N N N N Ga Ga Ga Al N N N N Ga Ga Ga Al N N N N Ga Ga Ga Al N N N N Ga Ga Ga Al N N N N Ga Ga Ga Al N N N N Ga Ga Ga Al N N N N Ga Ga Ga Al N N N N Ga Ga Ga Al N N N N Ga Ga Ga Al N N N N Ga Ga Ga Al N N N N Ga Ga Ga Al N N N N Ga Ga Ga Al N N N N Ga Ga Ga Al N N N N Ga Ga Ga Al N N N N Ga Ga Ga Al N N N N", "substrate_atoms": 96, "positions_from_the_learned_potential_A": [[-0.97, -1.59, 7.36], [-9.08, 1.48, 7.83], [-0.51, -5.88, 9.84], [-5.06, -3.1, 9.85], [-6.06, -0.56, 9.89], [-2.49, -2.45, 9.93], [-9.11, 1.49, 11.91], [-2.78, -4.49, 12.77], [-0.93, -1.5, 12.77], [-4.27, -1.5, 13.57], [-5.2, -2.99, 15.61], [-10.03, -0.0, 15.61], [-1.17, -3.41, 15.61], [-7.37, 0.42, 15.61], [-4.27, -1.5, 17.65], [-0.93, -1.5, 18.45], [-2.78, -4.49, 18.45], [-9.11, 1.5, 19.25], [-10.03, -0.0, 21.3], [-5.2, -2.99, 21.3], [-6.01, -0.42, 21.3], [-2.53, -2.57, 21.3], [-9.11, 1.5, 23.34], [-2.73, -4.44, 24.16], [-0.98, -1.43, 24.3], [-4.22, -1.42, 25.2], [-5.27, -2.97, 27.07], [-9.94, -0.06, 27.01], [-1.31, -3.58, 27.3], [-7.38, 0.67, 27.17], [-4.69, -1.32, 29.24], [-3.04, -5.78, 29.57], [-4.67, -7.58, 7.36], [-3.12, -10.49, 7.83], [-3.49, 0.11, 9.84], [-8.05, 2.88, 9.85], [-9.04, 5.43, 9.89], [-6.2, -8.43, 9.93], [-2.42, 1.49, 11.91], [-5.76, 1.5, 12.77], [-4.63, -7.48, 12.77], [-7.25, 4.49, 13.57], [-8.18, 2.99, 15.61], [-3.34, 0.0, 15.61], [-4.88, -9.4, 15.61], [-1.4, -11.55, 15.61], [-7.25, 4.49, 17.65], [-4.63, -7.48, 18.45], [-5.76, 1.5, 18.45], [-2.42, 1.5, 19.25], [-3.34, 0.0, 21.3], [-8.18, 2.99, 21.3], [-9.71, -6.41, 21.3], [-6.24, -8.56, 21.3], [-2.42, 1.5, 23.34], [-5.76, 1.52, 24.35], [-4.67, -7.48, 24.03], [-7.37, 4.39, 25.03], [-8.45, 3.23, 27.26], [-3.28, -0.02, 27.32], [-4.17, 2.53, 26.99], [-0.68, 0.36, 27.15], [-8.05, -7.09, 29.11], [-5.89, 1.33, 29.61], [-7.66, -1.59, 7.36], [-6.1, -4.5, 7.83], [-7.19, -5.88, 9.84], [-2.08, -9.09, 9.85], [-3.08, -6.54, 9.89], [-9.18, -2.45, 9.93], [-6.13, -4.5, 11.91], [-9.47, -4.49, 12.77], [-7.61, -1.5, 12.77], [-1.29, -7.48, 13.57], [-2.21, -8.98, 15.61], [-7.05, -5.99, 15.61], [-7.86, -3.41, 15.61], [-4.38, -5.56, 15.61], [-1.29, -7.48, 17.65], [-7.61, -1.5, 18.45], [-9.47, -4.49, 18.45], [-6.12, -4.49, 19.25], [-7.05, -5.99, 21.3], [-2.21, -8.98, 21.3], [-3.02, -6.41, 21.3], [-9.22, -2.57, 21.3], [-6.12, -4.49, 23.34], [-9.42, -4.54, 24.02], [-7.53, -1.44, 24.06], [-1.21, -7.42, 24.89], [-2.27, -9.11, 26.66], [-7.05, -6.01, 26.93], [-7.86, -3.4, 26.7], [-4.39, -5.51, 26.93], [-1.29, -7.88, 28.83], [-8.47, -3.92, 29.72], [-1.32, -5.65, 48.42], [-1.18, -2.63, 48.4], [-8.2, 4.81, 48.41], [-3.95, -7.14, 48.38], [-9.87, 1.78, 48.55], [-0.37, -0.99, 48.64], [-3.02, -8.68, 48.59], [-3.16, -5.55, 48.6], [-0.86, 0.14, 47.16], [-1.75, -8.64, 47.16], [-3.63, -4.37, 47.16], [-8.66, 1.84, 47.13], [-5.33, -7.17, 47.1], [-0.71, -6.95, 47.13], [-7.46, 0.34, 47.12], [-7.63, 3.48, 47.13], [-1.2, -5.86, 45.53], [-1.4, -2.64, 45.52], [-8.09, 4.61, 45.52], [-4.18, -7.13, 45.52], [-9.78, 1.82, 45.54], [-0.36, -0.94, 45.56], [-2.96, -8.64, 45.55], [-3.15, -5.47, 45.55], [-0.84, 0.13, 43.99], [-1.76, -8.62, 44.0], [-3.61, -4.38, 43.99], [-8.66, 1.85, 44.0], [-5.31, -7.16, 44.0], [-0.71, -6.94, 43.99], [-7.45, 0.34, 44.0], [-7.63, 3.49, 43.99], [-1.2, -5.86, 42.44], [-1.4, -2.64, 42.44], [-8.09, 4.6, 42.44], [-4.19, -7.13, 42.44], [-9.79, 1.81, 42.44], [-0.35, -0.95, 42.44], [-2.97, -8.64, 42.44], [-3.15, -5.49, 42.44], [-0.84, 0.13, 40.89], [-1.76, -8.62, 40.89], [-3.61, -4.38, 40.89], [-8.66, 1.85, 40.89], [-5.31, -7.16, 40.89], [-0.71, -6.94, 40.89], [-7.45, 0.34, 40.89], [-7.63, 3.49, 40.89], [-1.2, -5.86, 39.33], [-1.4, -2.64, 39.33], [-8.09, 4.6, 39.33], [-4.19, -7.13, 39.33], [-9.79, 1.81, 39.33], [-0.35, -0.95, 39.33], [-2.97, -8.64, 39.33], [-3.15, -5.49, 39.33], [-0.84, 0.13, 37.78], [-1.76, -8.62, 37.78], [-3.61, -4.38, 37.78], [-8.66, 1.85, 37.78], [-5.31, -7.16, 37.78], [-0.71, -6.94, 37.78], [-7.45, 0.34, 37.78], [-7.63, 3.49, 37.78], [-1.2, -5.85, 36.24], [-1.41, -2.63, 36.23], [-8.09, 4.6, 36.23], [-4.19, -7.13, 36.23], [-9.8, 1.82, 36.24], [-0.35, -0.96, 36.23], [-2.98, -8.64, 36.22], [-3.15, -5.49, 36.23], [-0.84, 0.13, 34.69], [-1.77, -8.63, 34.7], [-3.62, -4.37, 34.7], [-8.66, 1.86, 34.73], [-5.31, -7.17, 34.68], [-0.72, -6.94, 34.69], [-7.44, 0.34, 34.67], [-7.63, 3.5, 34.69], [-1.23, -5.84, 33.13], [-1.41, -2.64, 33.09], [-8.1, 4.6, 33.09], [-4.18, -7.15, 33.11], [-9.82, 1.81, 33.17], [-0.34, -0.96, 33.1], [-2.98, -8.65, 33.09], [-3.16, -5.5, 33.13], [-0.97, 0.3, 31.79], [-1.56, -8.59, 31.77], [-3.69, -4.2, 31.74], [-8.47, 1.84, 31.91], [-5.36, -7.2, 31.66], [-0.72, -6.94, 31.66], [-7.49, 0.33, 31.6], [-7.63, 3.39, 31.7], [-6.16, -2.66, 48.42], [-6.01, 0.36, 48.4], [-3.37, 1.82, 48.41], [-8.79, -4.15, 48.38], [-5.03, -1.21, 48.55], [-5.2, 2.0, 48.64], [-7.86, -5.68, 48.59], [-7.99, -2.56, 48.6], [-5.69, 3.13, 47.16], [-6.59, -5.64, 47.16], [-8.47, -1.38, 47.16], [-3.82, -1.16, 47.13], [-10.16, -4.17, 47.1], [-5.55, -3.96, 47.13], [-2.62, -2.65, 47.12], [-2.8, 0.49, 47.13], [-6.04, -2.86, 45.53], [-6.24, 0.36, 45.52], [-3.26, 1.62, 45.52], [-9.02, -4.13, 45.52], [-4.94, -1.18, 45.54], [-5.2, 2.05, 45.56], [-7.8, -5.64, 45.55], [-7.99, -2.48, 45.55], [-5.67, 3.12, 43.99], [-6.6, -5.63, 44.0], [-8.45, -1.38, 43.99], [-3.83, -1.14, 44.0], [-10.15, -4.17, 44.0], [-5.55, -3.95, 43.99], [-2.61, -2.65, 44.0], [-2.79, 0.5, 43.99], [-6.03, -2.87, 42.44], [-6.24, 0.36, 42.44], [-3.25, 1.61, 42.44], [-9.03, -4.14, 42.44], [-4.95, -1.18, 42.44], [-5.19, 2.04, 42.44], [-7.81, -5.64, 42.44], [-7.99, -2.49, 42.44], [-5.67, 3.12, 40.89], [-6.6, -5.63, 40.89], [-8.45, -1.38, 40.89], [-3.83, -1.14, 40.89], [-10.15, -4.17, 40.89], [-5.55, -3.95, 40.89], [-2.61, -2.65, 40.89], [-2.79, 0.5, 40.89], [-6.03, -2.87, 39.33], [-6.24, 0.36, 39.33], [-3.25, 1.61, 39.33], [-9.03, -4.14, 39.33], [-4.95, -1.18, 39.33], [-5.19, 2.04, 39.33], [-7.81, -5.64, 39.33], [-7.99, -2.49, 39.33], [-5.67, 3.12, 37.78], [-6.6, -5.63, 37.78], [-8.45, -1.38, 37.78], [-3.83, -1.14, 37.78], [-10.15, -4.17, 37.78], [-5.55, -3.95, 37.78], [-2.61, -2.65, 37.78], [-2.79, 0.5, 37.78], [-6.02, -2.86, 36.22], [-6.24, 0.35, 36.22], [-3.26, 1.6, 36.22], [-9.02, -4.14, 36.24], [-4.95, -1.17, 36.21], [-5.19, 2.03, 36.22], [-7.81, -5.64, 36.22], [-7.98, -2.5, 36.22], [-5.67, 3.12, 34.68], [-6.59, -5.63, 34.7], [-8.46, -1.38, 34.71], [-3.82, -1.15, 34.65], [-10.14, -4.17, 34.69], [-5.55, -3.94, 34.66], [-2.61, -2.65, 34.69], [-2.79, 0.51, 34.66], [-6.03, -2.86, 33.04], [-6.21, 0.34, 33.08], [-3.27, 1.59, 33.04], [-9.02, -4.15, 33.13], [-4.96, -1.18, 33.07], [-5.18, 2.02, 33.09], [-7.82, -5.65, 33.09], [-7.99, -2.51, 33.09], [-5.76, 3.29, 31.72], [-6.37, -5.65, 31.79], [-8.55, -1.17, 31.83], [-3.66, -1.19, 31.61], [-10.24, -4.2, 31.68], [-5.57, -4.0, 31.58], [-2.64, -2.7, 31.67], [-2.8, 0.42, 31.59]], "relaxed_positions_A": [[-0.97, -1.59, 7.36], [-9.08, 1.48, 7.83], [-0.51, -5.88, 9.84], [-5.06, -3.1, 9.85], [-6.06, -0.56, 9.89], [-2.49, -2.45, 9.93], [-9.11, 1.49, 11.91], [-2.78, -4.49, 12.77], [-0.93, -1.5, 12.77], [-4.27, -1.5, 13.57], [-5.2, -2.99, 15.61], [-10.03, 0.0, 15.61], [-1.17, -3.41, 15.61], [-7.37, 0.42, 15.61], [-4.27, -1.5, 17.65], [-0.93, -1.5, 18.45], [-2.78, -4.49, 18.45], [-9.11, 1.5, 19.25], [-10.03, 0.0, 21.3], [-5.2, -2.99, 21.3], [-6.01, -0.42, 21.3], [-2.53, -2.57, 21.3], [-9.11, 1.5, 23.34], [-2.72, -4.41, 24.17], [-0.97, -1.43, 24.32], [-4.22, -1.43, 25.16], [-5.27, -2.98, 27.02], [-9.98, -0.06, 27.01], [-1.32, -3.56, 27.3], [-7.41, 0.66, 27.19], [-4.7, -1.35, 29.23], [-3.16, -5.85, 29.57], [-4.67, -7.58, 7.36], [-3.12, -10.49, 7.83], [-3.49, 0.11, 9.84], [-8.05, 2.88, 9.85], [-9.04, 5.43, 9.89], [-6.2, -8.43, 9.93], [-2.42, 1.49, 11.91], [-5.76, 1.5, 12.77], [-4.63, -7.48, 12.77], [-7.25, 4.49, 13.57], [-8.18, 2.99, 15.61], [-3.34, 0.0, 15.61], [-4.88, -9.4, 15.61], [-1.4, -11.55, 15.61], [-7.25, 4.49, 17.65], [-4.63, -7.48, 18.45], [-5.76, 1.5, 18.45], [-2.42, 1.5, 19.25], [-3.34, 0.0, 21.3], [-8.18, 2.99, 21.3], [-9.71, -6.41, 21.3], [-6.24, -8.56, 21.3], [-2.42, 1.5, 23.34], [-5.76, 1.52, 24.34], [-4.66, -7.47, 24.06], [-7.37, 4.39, 25.0], [-8.44, 3.22, 27.25], [-3.3, -0.02, 27.32], [-4.18, 2.53, 26.98], [-0.69, 0.34, 27.11], [-8.02, -7.08, 29.1], [-5.88, 1.31, 29.63], [-7.66, -1.59, 7.36], [-6.1, -4.5, 7.83], [-7.19, -5.88, 9.84], [-2.08, -9.09, 9.85], [-3.08, -6.54, 9.89], [-9.18, -2.45, 9.93], [-6.13, -4.5, 11.91], [-9.47, -4.49, 12.77], [-7.61, -1.5, 12.77], [-1.29, -7.48, 13.57], [-2.21, -8.98, 15.61], [-7.05, -5.99, 15.61], [-7.86, -3.41, 15.61], [-4.38, -5.56, 15.61], [-1.29, -7.48, 17.65], [-7.61, -1.5, 18.45], [-9.47, -4.49, 18.45], [-6.12, -4.49, 19.25], [-7.05, -5.99, 21.3], [-2.21, -8.98, 21.3], [-3.02, -6.41, 21.3], [-9.22, -2.57, 21.3], [-6.12, -4.49, 23.34], [-9.42, -4.54, 24.05], [-7.53, -1.43, 24.08], [-1.22, -7.41, 24.87], [-2.27, -9.12, 26.65], [-7.07, -6.0, 26.91], [-7.88, -3.38, 26.67], [-4.39, -5.53, 26.91], [-1.31, -7.9, 28.82], [-8.46, -3.9, 29.71], [-1.32, -5.65, 48.41], [-1.17, -2.63, 48.4], [-8.2, 4.81, 48.41], [-3.95, -7.14, 48.38], [-9.86, 1.79, 48.55], [-0.37, -0.99, 48.64], [-3.02, -8.67, 48.59], [-3.15, -5.55, 48.6], [-0.86, 0.14, 47.16], [-1.75, -8.64, 47.15], [-3.63, -4.37, 47.16], [-8.65, 1.84, 47.13], [-5.32, -7.17, 47.1], [-0.71, -6.95, 47.13], [-7.46, 0.34, 47.12], [-7.63, 3.49, 47.12], [-1.2, -5.85, 45.52], [-1.4, -2.64, 45.52], [-8.09, 4.61, 45.52], [-4.18, -7.12, 45.52], [-9.78, 1.82, 45.54], [-0.36, -0.94, 45.55], [-2.96, -8.63, 45.54], [-3.15, -5.47, 45.55], [-0.83, 0.13, 43.99], [-1.76, -8.62, 43.99], [-3.61, -4.37, 43.99], [-8.66, 1.85, 43.99], [-5.31, -7.16, 43.99], [-0.71, -6.94, 43.99], [-7.44, 0.34, 43.99], [-7.63, 3.49, 43.99], [-1.19, -5.86, 42.44], [-1.4, -2.63, 42.44], [-8.09, 4.6, 42.44], [-4.19, -7.13, 42.44], [-9.78, 1.82, 42.44], [-0.35, -0.95, 42.44], [-2.97, -8.63, 42.44], [-3.15, -5.48, 42.44], [-0.83, 0.13, 40.88], [-1.76, -8.62, 40.88], [-3.61, -4.37, 40.88], [-8.66, 1.85, 40.88], [-5.31, -7.16, 40.88], [-0.71, -6.94, 40.88], [-7.44, 0.34, 40.88], [-7.63, 3.49, 40.88], [-1.19, -5.86, 39.33], [-1.4, -2.63, 39.33], [-8.09, 4.6, 39.33], [-4.19, -7.13, 39.33], [-9.78, 1.82, 39.33], [-0.35, -0.95, 39.33], [-2.97, -8.63, 39.33], [-3.15, -5.48, 39.33], [-0.83, 0.13, 37.77], [-1.76, -8.62, 37.77], [-3.61, -4.37, 37.77], [-8.66, 1.85, 37.77], [-5.31, -7.16, 37.77], [-0.71, -6.94, 37.77], [-7.44, 0.34, 37.77], [-7.63, 3.49, 37.77], [-1.2, -5.85, 36.23], [-1.41, -2.63, 36.22], [-8.09, 4.6, 36.22], [-4.18, -7.13, 36.22], [-9.8, 1.82, 36.24], [-0.34, -0.95, 36.22], [-2.97, -8.64, 36.22], [-3.15, -5.49, 36.23], [-0.84, 0.13, 34.68], [-1.76, -8.62, 34.68], [-3.62, -4.37, 34.68], [-8.66, 1.86, 34.72], [-5.31, -7.16, 34.68], [-0.71, -6.94, 34.69], [-7.44, 0.34, 34.66], [-7.62, 3.5, 34.69], [-1.22, -5.84, 33.12], [-1.41, -2.64, 33.08], [-8.1, 4.6, 33.08], [-4.18, -7.14, 33.09], [-9.81, 1.81, 33.16], [-0.34, -0.96, 33.09], [-2.97, -8.65, 33.07], [-3.15, -5.5, 33.12], [-0.97, 0.3, 31.78], [-1.56, -8.59, 31.75], [-3.69, -4.2, 31.74], [-8.47, 1.84, 31.89], [-5.35, -7.2, 31.64], [-0.71, -6.94, 31.65], [-7.48, 0.33, 31.59], [-7.62, 3.39, 31.69], [-6.15, -2.66, 48.41], [-6.01, 0.36, 48.4], [-3.36, 1.82, 48.41], [-8.79, -4.15, 48.38], [-5.03, -1.21, 48.55], [-5.2, 2.0, 48.64], [-7.85, -5.68, 48.59], [-7.99, -2.56, 48.6], [-5.69, 3.13, 47.16], [-6.58, -5.64, 47.15], [-8.47, -1.37, 47.16], [-3.82, -1.15, 47.13], [-10.16, -4.17, 47.1], [-5.54, -3.96, 47.13], [-2.62, -2.65, 47.12], [-2.79, 0.49, 47.12], [-6.03, -2.86, 45.52], [-6.23, 0.36, 45.52], [-3.26, 1.62, 45.52], [-9.01, -4.13, 45.52], [-4.94, -1.17, 45.54], [-5.19, 2.05, 45.55], [-7.79, -5.64, 45.54], [-7.99, -2.48, 45.55], [-5.67, 3.12, 43.99], [-6.6, -5.63, 43.99], [-8.45, -1.38, 43.99], [-3.83, -1.14, 43.99], [-10.14, -4.17, 43.99], [-5.54, -3.95, 43.99], [-2.61, -2.65, 43.99], [-2.79, 0.5, 43.99], [-6.03, -2.86, 42.44], [-6.24, 0.36, 42.44], [-3.25, 1.61, 42.44], [-9.02, -4.13, 42.44], [-4.95, -1.18, 42.44], [-5.18, 2.04, 42.44], [-7.8, -5.64, 42.44], [-7.99, -2.49, 42.44], [-5.67, 3.12, 40.88], [-6.6, -5.63, 40.88], [-8.45, -1.38, 40.88], [-3.83, -1.14, 40.88], [-10.14, -4.17, 40.88], [-5.54, -3.95, 40.88], [-2.61, -2.65, 40.88], [-2.79, 0.5, 40.88], [-6.03, -2.86, 39.33], [-6.24, 0.36, 39.33], [-3.25, 1.61, 39.33], [-9.02, -4.13, 39.33], [-4.95, -1.18, 39.33], [-5.18, 2.04, 39.33], [-7.8, -5.64, 39.33], [-7.99, -2.49, 39.33], [-5.67, 3.12, 37.77], [-6.6, -5.63, 37.77], [-8.45, -1.38, 37.77], [-3.83, -1.14, 37.77], [-10.14, -4.17, 37.77], [-5.54, -3.95, 37.77], [-2.61, -2.65, 37.77], [-2.79, 0.5, 37.77], [-6.02, -2.86, 36.21], [-6.23, 0.36, 36.22], [-3.26, 1.6, 36.21], [-9.02, -4.13, 36.23], [-4.95, -1.17, 36.21], [-5.18, 2.04, 36.22], [-7.8, -5.64, 36.22], [-7.98, -2.49, 36.22], [-5.67, 3.12, 34.67], [-6.59, -5.62, 34.68], [-8.45, -1.38, 34.69], [-3.82, -1.14, 34.64], [-10.14, -4.17, 34.69], [-5.55, -3.94, 34.66], [-2.6, -2.65, 34.69], [-2.79, 0.51, 34.66], [-6.03, -2.86, 33.04], [-6.2, 0.34, 33.07], [-3.26, 1.59, 33.03], [-9.02, -4.15, 33.11], [-4.95, -1.18, 33.06], [-5.17, 2.02, 33.09], [-7.82, -5.65, 33.09], [-7.98, -2.51, 33.09], [-5.75, 3.28, 31.7], [-6.38, -5.65, 31.78], [-8.54, -1.18, 31.81], [-3.66, -1.19, 31.6], [-10.23, -4.2, 31.67], [-5.56, -4.01, 31.57], [-2.63, -2.7, 31.66], [-2.8, 0.43, 31.58]], "largest_force_eV_per_A": 0.04}, "notes_on_the_results": {"warnings": ["TlSe's bare levels, and so the dipole, are those of its partly filled plane, and may be far from a real surface's. So may the line-up, where the crystals hardly bond.", "The joined cell has rearranged, moving an atom of Tl in TlSe by 1.4 Å, and another search could end elsewhere."]}, "run_times": ["structure search with the learned potential PET-MAD and D3 (288 atoms): 1,196 s on 16 vCPUs (AMD EPYC).", "r²SCAN+rVV10 potentials and edges of a bulk crystal in our DFT code, 2 runs (8 atoms): 8 to 18 s each on 16 vCPUs (Intel Xeon).", "HSE06 band edges of a bulk crystal in our DFT code, 2 runs (8 atoms): 10 to 14 s each on 16 vCPUs (AMD EPYC, Intel Xeon).", "r²SCAN+rVV10 relaxation of a slab in our DFT code, 3 runs (96 to 288 atoms): 165 to 1,246 s each on 16 vCPUs (Intel Xeon).", "r²SCAN+rVV10 single point of a slab in our DFT code, 3 runs (96 to 288 atoms): 132 to 479 s each on 16 vCPUs (Intel Xeon)."]}